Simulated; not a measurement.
{"property": "migration barrier, by several methods", "host": "Si", "host_structure": "diamond-cubic", "defect": "interstitial Co", "charge": 0, "unpaired_electrons": 1, "definition": "The highest point of the lowest path that was found on which the guest can travel without end in at least one direction, counted from the defect's lowest form (a form is a relaxed local minimum), at a fixed charge and spin. As for diffusion in equilibrium, the path needn't pass through that form, though a guest that starts there has to get out of it first. The guest may take a host atom's site while that atom stays beside it (within 3.3 Å for the lowest form, unless the path has a lower one, and about 4.7 Å on the way, or 0.3 Å more in the larger cell). It leaves out the energy to form the defect, and any trapping at others. That path is r²SCAN's, for travel in all three dimensions. A rough first look in r²SCAN tried the charges +2, +1 and 0, and set aside +2, for which it had no lowest form that held its carriers. This one was taken as the lowest of the rest over part of the gap. It needn't be the stable one at a given Fermi level.", "in_every_method": "The structures are r²SCAN's, in fixed supercells on the host's r²SCAN lattice, and the other methods' values are at those. A method shares the doubts of those that it builds on. There is no zero-point, thermal or spin–orbit term, and the two functionals have no added dispersion term. The number of unpaired electrons is held.", "check_against_measurements": "The measured barriers were of guests and vacancies, mostly in silicon, all under 2.1 eV, and none of a halogen. RPA+ and CCSD(T) came no nearer than r²SCAN. The search can miss a lower form or path, which no later method would mend, and a measured barrier can include trapping or be along a harder direction.", "methods": [{"method": "r²SCAN", "program": "dft", "how": "Plane-wave PAW DFT, on the host's r²SCAN lattice, with the supercell fixed and all atoms free. Forms were relaxed from many starts and joined by climbing-image elastic bands, in r²SCAN at 420 eV, in 64 sites with 2×2×2 k-points. The search then went on from its low forms and hops in 216 sites with one mean-value k-point. In all it took 82 relaxations and 33 bands in r²SCAN. r²SCAN's barrier is from single points on the deciding structures, at 520 eV with 2×2×2 k-points. Those runs were made earlier, and aren't among the times below.", "known_error": "It missed 20 measured barriers in covalent semiconductors by 0.11 eV on average (at worst 0.75 too low).", "barrier_eV": 0.25}, {"method": "HSE06", "program": "dft", "how": "r²SCAN's value, plus the change from r²SCAN to HSE06 in self-consistent single points, in 64 sites at 520 eV with 2×2×2 k-points.", "known_error": "It missed 20 measured barriers in covalent semiconductors by 0.14 eV on average (at worst 0.76 too low).", "barrier_eV": 0.17}, {"method": "RPA+ on r²SCAN's orbitals", "program": "dft", "how": "r²SCAN's value, plus the change from r²SCAN to exact exchange with random-phase correlation and a local short-range correction, evaluated once on r²SCAN's orbitals. That is for the whole cell of 64 sites at 500 eV, without the cores' correlation, at the one k-point (½, ½, 0).", "known_error": "It missed 19 measured barriers in covalent semiconductors by 0.11 eV on average (at worst 0.78 too low). Another k-point moved its change by up to 0.24 eV in a test with a small gap, and by 0.03 or less in four others.", "barrier_eV": 0.31, "each_run_with_its_scf": ["8.2 minutes on 32 vCPUs, with 17 GiB", "9.6 minutes on 32 vCPUs, with 17 GiB"]}, {"method": "RPA+ on HSE06's orbitals", "program": "dft", "how": "HSE06's value, plus the change from HSE06 to exact exchange with random-phase correlation and a local short-range correction, evaluated once on HSE06's orbitals. That is for the whole cell of 64 sites at 500 eV, without the cores' correlation, at the one k-point (½, ½, 0).", "known_error": "It missed 20 measured barriers in covalent semiconductors by 0.11 eV on average (at worst 0.77 too low). Other k-points moved its change by up to 0.05 eV in five hops in Si and Ge.", "barrier_eV": 0.29, "each_run_with_its_scf": ["11.2 minutes on 32 vCPUs, with 24 GiB", "10.9 minutes on 32 vCPUs, with 24 GiB"]}, {"method": "CCSD(T) embedded in RPA+", "program": "dft", "how": "The value in RPA+ on HSE06's orbitals, plus the change when coupled cluster with singles, doubles and perturbative triples replaces it for 61 electrons on and around 1 Co and 7 Si, in the same cell and at the same k-point. It keeps about 8 to 11 virtual natural orbitals for each occupied one, with an MP2 correction for more. The rest of the crystal stays in RPA+.", "known_error": "It missed 20 measured barriers in covalent semiconductors by 0.11 eV on average (at worst 0.73 too low). A larger region or more virtual orbitals moved it by up to 0.03 eV in five simple closed-shell hops.", "doubts": ["Some of these results are doubtful; see the notes after them."], "barrier_eV": 0.45, "each_run_with_its_scf_and_rpa": ["86.9 minutes on 60 vCPUs, with 71 GiB", "104.7 minutes on 60 vCPUs, with 81 GiB"], "notes_on_the_results": {"doubts": ["The program warned of embedding_open_shell_cut, as given below."]}}], "warnings_in_those_runs": {"correlation_precision": "With these settings, the correlated method runs partly below double precision.", "embedding_open_shell_cut": "Energy differences, such as spin gaps, can be wrong by several tenths of an eV."}, "structures": {"about": "r²SCAN's places in the smaller cell, in Å, of the atoms near the change, at the minimum and then at the saddle, where like atoms are paired by nearness. The saddle needn't lie beside the minimum, so the arrows needn't show a single hop, and an atom's periodic image may be nearer to the guest than the place that is shown. A star marks CCSD(T)'s region.", "unit_cell_ang": [[5.444, 0.0, 0.0], [0.0, 5.444, 0.0], [0.0, 0.0, 5.444]], "supercell_ang": [[0.0, -10.888, 0.0], [-10.888, 0.0, 0.0], [0.0, 0.0, -10.888]], "atoms": ["Co* 0.00 0.00 0.00 → 0.44 -0.36 -0.45", "Si* 1.37 1.39 -1.38 → 1.40 1.45 -1.41", "Si* 1.37 -1.39 1.39 → 1.36 -1.38 1.43", "Si* -1.40 -1.38 -1.37 → -1.44 -1.38 -1.37", "Si* -0.01 0.00 -2.70 → -0.01 0.01 -2.74", "Si* 2.69 0.00 0.01 → 2.73 0.01 0.01", "Si* -1.40 1.38 1.39 → -1.36 1.32 1.35", "Si* -0.02 -2.73 0.01 → -0.04 -2.75 0.04", "Si -0.02 -0.01 2.72 → -0.02 -0.02 2.76", "Si -0.01 2.72 0.01 → -0.01 2.72 0.00", "Si -2.73 0.00 0.01 → -2.77 -0.02 0.01"]}, "run_times": ["r²SCAN single point, in the DFT code, 2 runs (65 atoms): 18 to 46 s each on 16 vCPUs (AMD EPYC).", "HSE06 single point, in the DFT code, 2 runs (65 atoms): 298 to 345 s each on 16 vCPUs (AMD EPYC).", "RPA+ single point on r²SCAN's orbitals, in the DFT code, 2 runs (65 atoms): 491 to 577 s each on 32 vCPUs (AMD EPYC).", "RPA+ single point on HSE06's orbitals, in the DFT code, 2 runs (65 atoms): 656 to 677 s each on 32 vCPUs (AMD EPYC).", "CCSD(T) within RPA+ single point on HSE06's orbitals, in the DFT code, 2 runs (65 atoms): 5,213 to 6,280 s each on 60 vCPUs (Intel Xeon)."]}